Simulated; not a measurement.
{"title": "Ordered monolayers of R–NH₂ (R = 1H,1H,2H,2H-perfluorodecyl) on bare rutile GeO₂(110)", "method": "Plane-wave PAW DFT in VASP 6.6.1, at 0 K with no vibrations. rev-vdW-DF2 relaxed the structures, and r²SCAN+rVV10, optB88-vdW and BEEF-vdW are single points on those. The three vdW-DFs use VASP's recommended PAW datasets at 500 eV, and r²SCAN+rVV10 harder ones at 600 eV. The single points have real-space projectors, a dipole correction and on a metal a finer mesh of k-points than the relaxations. Smearing is Gaussian, of 0.15 eV on a metal and otherwise 0.03, and energies are extrapolated to none. At each density, rigid molecules with extended chains were packed from random starts, the learned potential PET-MAD-S with D3 relaxed and varied the best of those, and DFT relaxed the lowest few. The free molecule is the lowest of up to four conformers, with its chain extended. A second search on the potential began from the lowest arrangements of the heads and their protons that it had found with ethyl tails.", "known_errors": "This kind of calculation missed our marks against measured monolayers, each of which was compared at its measured density, or else at the one with the lowest energy per molecule. For 33 layers the change of work function was off by 0.5 to 0.6 eV (69 to 87%, by the functional), mostly too negative, which is about as poor as guessing one value. Only 8 of those were measured from a clean face, and there rev-vdW-DF2 was off by 0.4 eV (56%). The tilts of 22 were off by 23° (109%), mostly too large. The thicknesses of 13 were off by 18%, and the densities of 18 by 19%, both mostly too small. The energies are unchecked. A second, harder search of 55 random layers found a packing over 0.1 eV lower for 3 of them, by up to 0.3 eV (16%). It moved their changes of work function, which depend strongly on the packing, by about 0.14 eV (12%) on average, and by up to 1.6 eV. Finer k-points moved 16 layers' energies by at most 0.02 eV (0.3% on average). The layer is a perfect crystal with at most three molecules in its cell, on a flat face. So small a cell can space the heads unevenly, which overstates a layer's crowding. A real layer has disordered chains, domains and pinholes, and may rebuild the face, as thiolates do on Cu, Ag and Au by binding adatoms. The search started from the stated form of the head, with acidic protons free to move, so another form may be lower. No barrier to forming the layer, or to its falling apart, was calculated. The energies leave out the entropy that a gas loses on binding, and any solvent, so they don't by themselves say which density forms. ", "face": {"name": "bare rutile GeO₂(110)", "made": "The slab was cut from the bulk crystal, with 4 trilayers, of which the lowest 2 are held. Its back is bare and relaxed. It keeps the lattice constants of r²SCAN+rVV10, and was relaxed again in each layer's own cell.", "caveat": "Binding on this face changes with the number of layers. On the bare slab, split water is bound about 0.1 eV (7%) more weakly than with five or six."}, "molecule": {"formula": "C₁₀H₆F₁₇N", "smiles": "NCCC(F)(F)C(F)(F)C(F)(F)C(F)(F)C(F)(F)C(F)(F)C(F)(F)C(F)(F)F", "R": "1H,1H,2H,2H-perfluorodecyl"}, "equation": "R–NH₂ → RNH₂*", "notation": "* marks what is on the face, and a negative energy is downhill from the clean face and the gas. A tilt is from the face's normal, and the thickness runs from the clean face's highest atom to each molecule's highest, both other than H, and is averaged over the cell's molecules. The change of work function is that of the vacuum level over the face, against that under the slab. It leaves out band bending.", "layers": [{"molecules_per_nm²": 3.74, "area_per_molecule_Å²": 26.8, "molecules_in_the_cell": 2, "k_points": "2×3", "energy_of_the_equation_per_molecule_eV": {"rev-vdW-DF2": -2.11, "r²SCAN+rVV10": -2.51, "optB88-vdW": -2.68, "BEEF-vdW": -1.85}, "energy_per_area_in_rev-vdW-DF2_eV_per_nm²": -7.9, "change_of_work_function_eV": {"rev-vdW-DF2": -1.88, "r²SCAN+rVV10": -1.93, "optB88-vdW": -1.88, "BEEF-vdW": -1.85}, "tilt_of_each_tail_degrees": [18, 25], "thickness_Å": 13.1, "gauche_bonds_within_the_cell's_tails": 1, "each_molecule's_bonds_to_the_face_Å": ["N–Ge 2.14", "N–Ge 2.20"], "packings_relaxed_with_the_potential": 236, "DFT's_other_packings_above_it_eV_per_molecule": [0.05, 0.07]}, {"molecules_per_nm²": 2.8, "area_per_molecule_Å²": 35.7, "molecules_in_the_cell": 1, "k_points": "3×3", "energy_of_the_equation_per_molecule_eV": {"rev-vdW-DF2": -2.47, "r²SCAN+rVV10": -2.8, "optB88-vdW": -3.01, "BEEF-vdW": -2.25}, "energy_per_area_in_rev-vdW-DF2_eV_per_nm²": -6.9, "change_of_work_function_eV": {"rev-vdW-DF2": -1.38, "r²SCAN+rVV10": -1.42, "optB88-vdW": -1.38, "BEEF-vdW": -1.37}, "tilt_of_each_tail_degrees": [46], "thickness_Å": 10.6, "gauche_bonds_within_the_cell's_tails": 0, "each_molecule's_bonds_to_the_face_Å": ["N–Ge 2.09"], "packings_relaxed_with_the_potential": 231, "DFT's_other_packings_above_it_eV_per_molecule": [0.04, 0.08]}, {"molecules_per_nm²": 2.24, "area_per_molecule_Å²": 44.6, "molecules_in_the_cell": 2, "k_points": "1×3", "energy_of_the_equation_per_molecule_eV": {"rev-vdW-DF2": -2.49, "r²SCAN+rVV10": -2.85, "optB88-vdW": -3.01, "BEEF-vdW": -2.25}, "energy_per_area_in_rev-vdW-DF2_eV_per_nm²": -5.6, "change_of_work_function_eV": {"rev-vdW-DF2": -1.56, "r²SCAN+rVV10": -1.6, "optB88-vdW": -1.56, "BEEF-vdW": -1.55}, "tilt_of_each_tail_degrees": [54, 58], "thickness_Å": 9.1, "gauche_bonds_within_the_cell's_tails": 0, "each_molecule's_bonds_to_the_face_Å": ["N–Ge 2.12", "N–Ge 2.08"], "packings_relaxed_with_the_potential": 237, "DFT's_other_packings_above_it_eV_per_molecule": [0.06, 0.08]}], "between_the_densities": {"molecules_per_nm²_with_the_lowest_energy_per_molecule": {"rev-vdW-DF2": 2.24, "r²SCAN+rVV10": 2.24, "optB88-vdW": 2.8, "BEEF-vdW": 2.24}, "one_density_is_within_0.05_eV_of_the_lowest_in_every_method": true, "energy_of_each_added_molecule_eV": {"from 2.24 to 2.80 per nm²": {"rev-vdW-DF2": -2.4, "r²SCAN+rVV10": -2.6, "optB88-vdW": -3.0, "BEEF-vdW": -2.2}, "from 2.80 to 3.74 per nm²": {"rev-vdW-DF2": -1.1, "r²SCAN+rVV10": -1.6, "optB88-vdW": -1.7, "BEEF-vdW": -0.7}}, "note": "An added molecule's energy is a small difference between two layers, which magnifies their errors several times."}, "structure_of_one_layer": {"molecules_per_nm²": 3.74, "cell_Å": [[6.976, 5.041, 0.0], [-3.643, 5.041, 0.0], [0.0, 0.0, 48.0]], "atoms_Å": ["O 5.15 7.56 1.00 held", "Ge 6.97 5.04 2.46 held", "Ge -0.66 3.36 2.07 held", "O 0.48 1.78 2.16 held", "O -1.81 4.94 2.16 held", "O 5.15 7.56 3.44 held", "O 6.97 5.04 4.26 held", "Ge 5.15 7.56 5.28 held", "Ge 1.16 0.84 5.51 held", "O -1.38 4.35 5.39 held", "O 0.05 2.37 5.39 held", "O 6.97 5.04 6.68 held", "O 5.19 7.56 7.30", "Ge 6.98 5.03 8.66", "Ge -0.66 3.35 8.56", "O 0.46 1.81 8.62", "O -1.77 4.89 8.56", "O 5.13 7.56 9.80", "O 7.02 4.96 10.54", "Ge 5.17 7.52 11.73", "Ge 1.18 0.80 11.85", "O -1.32 4.28 11.92", "O 0.06 2.36 11.75", "O 6.94 5.05 12.99", "O 0.50 4.20 1.00 held", "Ge 2.32 1.68 2.46 held", "Ge 1.67 5.04 2.07 held", "O 2.81 3.46 2.16 held", "O 0.52 6.62 2.16 held", "O 0.50 4.20 3.44 held", "O 2.32 1.68 4.26 held", "Ge 0.50 4.20 5.28 held", "Ge 3.49 2.52 5.51 held", "O 0.95 6.03 5.39 held", "O 2.38 4.05 5.39 held", "O 2.32 1.68 6.68 held", "O 0.49 4.17 7.30", "Ge 2.33 1.66 8.67", "Ge 1.65 5.02 8.45", "O 2.78 3.49 8.60", "O 0.56 6.57 8.54", "O 0.50 4.22 9.79", "O 2.38 1.61 10.56", "Ge 0.55 4.17 11.71", "Ge 3.52 2.49 11.88", "O 1.04 5.98 11.85", "O 2.43 4.07 11.66", "O 2.31 1.69 13.03", "O 2.83 5.88 1.00 held", "Ge 4.65 3.36 2.46 held", "Ge 3.99 6.72 2.07 held", "O 5.13 5.14 2.16 held", "O 2.85 8.31 2.16 held", "O 2.83 5.88 3.44 held", "O 4.65 3.36 4.26 held", "Ge 2.83 5.88 5.28 held", "Ge 5.81 4.20 5.51 held", "O 3.28 7.71 5.39 held", "O 4.70 5.73 5.39 held", "O 4.65 3.36 6.68 held", "O 2.84 5.86 7.26", "Ge 4.66 3.34 8.65", "Ge 4.02 6.73 8.45", "O 5.11 5.17 8.60", "O 2.89 8.25 8.53", "O 2.81 5.91 9.66", "O 4.71 3.28 10.53", "Ge 2.85 5.86 11.43", "Ge 5.82 4.15 11.85", "O 3.29 7.61 11.87", "O 4.66 5.70 11.71", "O 4.65 3.36 13.03", "N 0.85 4.02 13.82", "C 1.94 4.79 14.48", "C 2.12 4.42 15.97", "C 1.37 5.35 16.89", "F 0.09 5.59 16.41", "F 1.98 6.59 16.93", "C 1.24 4.80 18.35", "F 0.32 3.79 18.32", "F 2.45 4.26 18.69", "C 0.87 5.86 19.44", "F 1.98 6.62 19.68", "F -0.12 6.67 18.96", "C 0.41 5.23 20.80", "F -0.74 4.53 20.60", "F 1.39 4.36 21.19", "C 0.15 6.26 21.96", "F -0.79 7.15 21.53", "F 1.31 6.94 22.22", "C -0.35 5.61 23.30", "F 0.53 4.64 23.68", "F -1.57 5.03 23.06", "C -0.52 6.61 24.49", "F 0.70 7.15 24.80", "F -1.37 7.61 24.12", "C -1.09 5.96 25.80", "F -0.26 5.00 26.27", "F -1.20 6.94 26.73", "F -2.31 5.43 25.59", "H -0.04 4.21 14.28", "H 1.13 3.01 13.87", "H 1.73 5.86 14.36", "H 2.88 4.53 13.97", "H 1.80 3.38 16.15", "H 3.19 4.47 16.25", "N -1.81 2.13 13.90", "C -2.82 2.68 14.85", "C -2.36 4.04 15.39", "C -3.41 4.82 16.16", "F -4.70 4.52 15.78", "F -3.24 6.19 15.92", "C -3.31 4.64 17.71", "F -3.19 3.30 17.96", "F -2.15 5.25 18.11", "C -4.50 5.20 18.55", "F -4.89 6.41 18.04", "F -5.54 4.33 18.43", "C -4.14 5.40 20.07", "F -3.52 4.26 20.50", "F -3.27 6.45 20.16", "C -5.35 5.68 21.02", "F -6.20 4.62 20.97", "F -6.00 6.79 20.54", "C -4.96 5.93 22.52", "F -4.05 6.95 22.58", "F -4.39 4.79 23.00", "C -6.16 6.30 23.45", "F -6.67 7.50 23.06", "F -7.13 5.35 23.35", "C -5.80 6.43 24.97", "F -4.81 7.34 25.16", "F -6.90 6.85 25.63", "F -5.41 5.24 25.48", "H -1.90 1.10 13.86", "H -0.86 2.24 14.28", "H -2.95 1.97 15.68", "H -3.78 2.79 14.32", "H -1.49 3.91 16.05", "H -2.08 4.69 14.54"]}, "run_times": ["rev-vdW-DF2 relaxation of a molecule in VASP, with the learned potential PET-MAD-S choosing the steps, 2 runs (34 atoms): 573 to 950 s each on 32 vCPUs (AMD EPYC, Intel Xeon).", "single points of a molecule in VASP, in rev-vdW-DF2, optB88-vdW, BEEF-vdW (34 atoms): 1,063 s on 32 vCPUs (AMD EPYC).", "single points of a molecule in VASP, in r²SCAN+rVV10 (34 atoms): 461 s on 32 vCPUs (AMD EPYC).", "search over packings with the learned potential PET-MAD-S and D3, 12 runs (92 to 188 atoms): 357 to 1,271 s each on 32 vCPUs (AMD EPYC, Intel Xeon).", "rev-vdW-DF2 relaxation in VASP, with the learned potential PET-MAD-S choosing the steps, 15 runs (72 to 188 atoms): 553 to 4,865 s each on 32 vCPUs (AMD EPYC, Intel Xeon).", "single points in VASP, in rev-vdW-DF2, optB88-vdW, BEEF-vdW, 5 runs (72 to 188 atoms): 793 to 5,020 s each on 32 vCPUs (AMD EPYC, Intel Xeon).", "single points in VASP, in r²SCAN+rVV10, 6 runs (48 to 188 atoms): 762 to 3,850 s each on 32 vCPUs (AMD EPYC, Intel Xeon).", "single points in VASP, in rev-vdW-DF2, with spin, 3 runs (82 to 188 atoms): 560 to 2,025 s each on 32 vCPUs (AMD EPYC, Intel Xeon).", "search over packings with the learned potential PET-MAD-S and D3, 6 runs (58 to 82 atoms): 200 to 858 s each on 16 vCPUs (AMD EPYC, Intel Xeon).", "rev-vdW-DF2 relaxation in VASP, with the learned potential PET-MAD-S choosing the steps, 3 runs (48 atoms): 710 to 1,303 s each on 16 vCPUs (AMD EPYC, Intel Xeon).", "single points in VASP, in rev-vdW-DF2, optB88-vdW, BEEF-vdW (48 atoms): 1,106 s on 16 vCPUs (AMD EPYC)."]}